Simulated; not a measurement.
{"formula": "YNb3S6", "space_group": "P6_3/mcm", "property": "Seebeck coefficient against doping and temperature", "of": {"carriers": "holes"}, "method": {"name": "Boltzmann equation at a constant relaxation time, on r²SCAN's bands with spin–orbit coupling", "program": "The DFT code and BoltzTraP2 26.3.1", "known_error": "In our tests on 18 doped crystals with gaps under 1 eV in r²SCAN, it missed 76 measured coefficients by 24 μV/K in the median, and nine in ten by under 100. Our checks add no k-points between the lines that a note describes, so a value can occasionally be off by several times what they show, above all where many bands cross near an edge, as in a supercell."}, "notes": ["Each mass is that of one parabolic band with as many holes and the same conductivity or Seebeck coefficient. Those are of the holes alone, and count the undoped crystal's own among them.", "The values without an axis are for grains of all orientations side by side.", "While one sign of carrier conducts, the coefficient depends on how the relaxation time changes with energy, and not on its length. The second set of values has scattering in proportion to the density of states, which in doped crystals missed measurements by more, nearly always falling short, and sometimes had the wrong sign.", "Doping only moves the Fermi level in the static crystal's bands, which is crude at 10²¹ per cm³. Phonon drag and polarons are left out, and whether the crystal can be so doped or so heated isn't calculated."], "caution": "Some of these results are doubtful; see the notes after them.", "values": {"net_doping_per_cm3": [1e+18, 1e+19, 1e+20, 1e+21], "seebeck_coefficient_microvolt_per_K": {"300 K": [407, 216, 74, 38], "600 K": [395, 313, 149, 73], "900 K": [28, 285, 212, 103]}, "seebeck_coefficient_with_scattering_by_density_of_states_microvolt_per_K": {"300 K": [359, 171, 32, 3], "600 K": [400, 246, 72, 4], "900 K": [183, 256, 114, 12]}, "seebeck_coefficient_by_axis_microvolt_per_K": {"a": {"300 K": [410, 219, 80, 46], "600 K": [412, 325, 166, 85], "900 K": [87, 321, 236, 115]}, "c": {"300 K": [402, 211, 66, null], "600 K": [369, 293, 118, null], "900 K": [-67, 219, 159, null]}}, "conductivity_over_relaxation_time_1e18_per_ohm_m_s": {"300 K": [0.054, 0.54, 4.9, 31], "600 K": [0.06, 0.49, 4.5, 30], "900 K": [0.32, 0.53, 4.0, 28]}, "conductivity_over_relaxation_time_by_axis_1e18_per_ohm_m_s": {"a": {"300 K": [0.047, 0.47, 4.5, 40], "600 K": [0.054, 0.45, 4.4, 39], "900 K": [0.29, 0.52, 4.2, 37]}, "c": {"300 K": [0.069, 0.67, 5.8, null], "600 K": [0.071, 0.58, 4.9, null], "900 K": [0.37, 0.56, 3.7, null]}}, "undoped_seebeck_coefficient_microvolt_per_K": {"300 K": -38, "600 K": -36, "900 K": -29}, "undoped_seebeck_coefficient_with_scattering_by_density_of_states_microvolt_per_K": {"300 K": 477, "600 K": 246, "900 K": 152}, "undoped_seebeck_coefficient_by_axis_microvolt_per_K": {"a": {"300 K": -37, "600 K": -8, "900 K": 30}, "c": {"300 K": null, "600 K": -77, "900 K": -121}}, "undoped_conductivity_over_relaxation_time_1e18_per_ohm_m_s": {"300 K": 7.9e-05, "600 K": 0.033, "900 K": 0.32}, "undoped_conductivity_over_relaxation_time_by_axis_1e18_per_ohm_m_s": {"a": {"300 K": 6.9e-05, "600 K": 0.029, "900 K": 0.29}, "c": {"300 K": 0.0001, "600 K": 0.041, "900 K": 0.38}}, "undoped_carriers_of_each_sign_per_cm3": {"300 K": 740000000000000.0, "600 K": 3.3e+17, "900 K": 3.7e+18}, "fermi_level_below_the_valence_band_top_eV": {"300 K": [-0.06, 0.01, 0.14, 0.4], "600 K": [-0.17, -0.05, 0.11, 0.39], "900 K": [-0.21, -0.13, 0.07, 0.36]}, "conductivity_mass_in_electron_masses": {"300 K": [0.52, 0.52, 0.58, 0.92], "600 K": [0.57, 0.57, 0.62, 0.94], "900 K": [0.65, 0.65, 0.7, 0.99]}, "seebeck_mass_in_electron_masses": {"300 K": [0.51, 0.51, 0.55, 1.3], "600 K": [0.56, 0.57, 0.65, 1.3], "900 K": [0.69, 0.7, 0.78, 1.2]}, "highest_power_factor_over_relaxation_time_1e10_W_per_m_K2_s": {"300 K": 4.5, "600 K": 16, "900 K": 30}, "doping_at_that_power_factor_per_cm3": {"300 K": 1e+21, "600 K": 1e+21, "900 K": 1e+21}, "seebeck_coefficient_at_that_power_factor_microvolt_per_K": {"300 K": 38, "600 K": 73, "900 K": 103}, "with_a_coefficient_of_at_least_100_microvolt_per_K": {"highest_power_factor_over_relaxation_time_1e10_W_per_m_K2_s": {"300 K": 2.9, "600 K": 13}, "doping_at_that_power_factor_per_cm3": {"300 K": 3e+19, "600 K": 3e+20}, "seebeck_coefficient_at_that_power_factor_microvolt_per_K": {"300 K": 131, "600 K": 100}}, "gap_of_these_bands_eV": 0.52}, "structure": {"cell": {"a": 5.821, "c": 13.78}, "sites": [["Y", "2b", 0, 0, 0], ["Nb", "2a", 0, 0, 0.25], ["Nb", "4c", "1/3", "2/3", 0.25], ["S", "12k", 0.3374, 0, 0.136]], "relaxed_in": "r²SCAN", "starting_structure": "a guess, made by putting other elements into another crystal's structure, and relaxing or resizing it with learned potentials"}, "ground_state": {"method": "r²SCAN", "program": "dft", "energy_above_hull_meV_per_atom": 0, "magnetic_order": "none"}, "notes_on_the_results": {"notes": ["The undoped crystal's own electrons and holes change the coefficient by 10 μV/K or more up to 10¹⁸ per cm³ at 600 K and up to 10¹⁹ at 900 K, and the second set's often at heavier doping and lower temperature too. Those values hang on the gap, and on giving electrons and holes the same relaxation time. r²SCAN usually makes a gap too narrow. HSE06 gives these bands a gap of 0.85 eV.", "The bands have a gap of 0.52 eV, against a gap of 0.52 eV without spin–orbit coupling.", "The sums count the calculated bands' states within 1.2 eV of the band edges, with BoltzTraP2's limit on the Fermi function's argument (fd._FD_XMAX) set to 60. For the second set, our script finds the mean squared velocity at each energy in bins of 0.005 meV, on up to eight randomly shifted k-meshes.", "BoltzTraP2 interpolated the bands from 182 k-points that symmetry leaves distinct, and misses further points near the edges by about 2 meV. The crystal's lattice planes lie up to 13.8 Å apart, so each k-point near a band edge was put on a line of 12 across the zone, at right angles to those planes. As a check, the sums were repeated with lines of half as many, and with a Fourier series that is smoother from one line to the next, each time with other random shifts. That changes the given tables of Seebeck coefficients and conductivities by 5% or less, with a coefficient's size taken as at least 86 μV/K and at most 500. Any that it changes by over 5%, or doesn't give, is null, as is an axis's coefficient wherever its conductivity is. So is any mass or power factor that rests on one, or itself changes by over 10%, or whose best doping isn't settled.", "The undoped values hang on the gap, and the coefficient above all on the assumption that electrons and holes have the same relaxation time. At 300, 600 and 900 K the two sets disagree even in its sign, so the bands alone don't settle it. At 300 K they hold only for a perfect crystal, since a real one's defects can outnumber so few carriers.", "The highest power factor is sought among the dopings of 10¹⁷ to 10²¹ per cm³ that give the coefficient the carriers' own sign, and leave the Fermi level within 0.5 eV of the gap. At 300, 600 and 900 K it is still rising at one of those limits. At 300 and 600 K its coefficient is under 100 μV/K in size, so the carriers' own conduction of heat would leave a poor thermoelectric.", "The remaining notes are on the crystal's structure and ground state.", "At its size, the gap in r²SCAN is typically 20 to 40% too narrow, by our tests, and can be under half the real one."]}, "run_times": {"this_property": ["r²SCAN+SOC single point with band energies, 3 runs (20 atoms, 75 k-points): from 20 s (bands at 11 k-points) to 84 s (bands at 79 k-points) on 16 vCPUs (Intel Xeon), summing to 2.2 min.", "r²SCAN+SOC single point with band energies (20 atoms, 75 k-points, bands at 122 k-points): 2.5 min on 16 vCPUs (Intel Xeon).", "BoltzTraP2, band interpolation and Boltzmann transport, 3 runs (20 atoms, 18 bands): from 7 s to 11 s (both of those: 182 irreducible k-points) on 4 vCPUs (AMD EPYC), summing to 27 s.", "Together these used 76 vCPU-minutes."]}}